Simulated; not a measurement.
{"formula": "Ta3RuAl2C", "space_group": "Fd-3m", "property": "Bader charges", "method": {"name": "r²SCAN, with Bader's analysis of the density", "program": "our DFT code", "known_error": "In our tests on over 100 crystals, our DFT code's and VASP's mean charges of an element differed by 0.01 e in the median, and by about 0.3 e at most, in perchlorates, where our DFT code's match a calculation with all the electrons."}, "notes": ["A Bader charge is not an oxidation state: in a salt it's usually smaller, and in an alloy it also counts how the atoms share the space.", "Our own script averages the atoms' charges, and gives any maximum of the density on a bond between two like atoms of a non-metal or metalloid to those atoms.", "Electrons between the atoms, as in an electride, count as an atom's unless the density has a maximum there.", "The values leave out spin–orbit coupling."], "structure": {"origin_choice": 2, "cell": {"a": 11.675}, "sites": [["Ta", "48f", 0.4345, 0.125, 0.125], ["Ru", "16c", 0, 0, 0], ["Al", "32e", 0.208, 0.208, 0.208], ["C", "16d", 0.5, 0.5, 0.5]], "relaxed_in": "r²SCAN", "starting_structure": "a guess, made by putting other elements into another crystal's structure, and relaxing or resizing it with learned potentials"}, "values": {"mean_charges_e": {"Ta": 1.06, "Ru": -3.77, "Al": 1.35, "C": -2.11}, "mean_basin_volumes_Å3": {"Ta": 14.8, "Ru": 27.8, "Al": 7.7, "C": 11.6}}, "ground_state": {"method": "r²SCAN", "program": "our DFT code", "energy_above_hull_meV_per_atom": 0, "magnetic_order": "none"}, "run_times": {"this_property": ["Our DFT code, r²SCAN single point with Bader charges (28 atoms, 6×6×6 k-mesh): 3.0 min on 4 vCPUs (Intel Xeon)."]}}